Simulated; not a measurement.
{"formula": "SeAtCl", "space_group": "P1", "property": "Bader charges", "method": {"name": "r²SCAN+rVV10, with Bader's analysis of the density", "program": "our DFT code", "known_error": "In our tests on over 100 crystals, our DFT code's and VASP's mean charges of an element differed by 0.01 e in the median, and by about 0.3 e at most, in perchlorates, where our DFT code's match a calculation with all the electrons."}, "notes": ["Sites are numbered by element in the order of the structure's list, and are given only where an element's atoms differ by 0.05 e or more.", "A Bader charge is not an oxidation state: in a salt it's usually smaller, and in an alloy it also counts how the atoms share the space.", "Our own script averages the atoms' charges, and gives any maximum of the density on a bond between two like atoms of a non-metal or metalloid to those atoms.", "The values leave out spin–orbit coupling.", "The remaining notes are on the crystal's structure and ground state.", "Nearly all the compounds of At from which the hull is built are copies of like elements' compounds, so a missing competing phase is likelier than usual.", "Spin–orbit coupling, left out unless a result names it, is strong in At. In our r²SCAN tests it raised four astatides' formation energies by 0.2 eV per At atom, lowered KAtF₄'s by as much, and narrowed the astatides' gaps by up to 0.9 eV."], "caution": "The crystal's structure or ground state is in some doubt; see the notes after the results.", "structure": {"cell": {"a": 5.676, "b": 6.551, "c": 6.319, "alpha": 80.19, "beta": 87.05, "gamma": 86.48}, "sites": [["Se", "1a", 0, 0, 0], ["Se", "1a", 0.1571, 0.3181, 0.0485], ["At", "1a", 0.2456, 0.5463, 0.657], ["At", "1a", 0.7624, 0.5352, 0.1557], ["Cl", "1a", 0.3745, 0.8031, 0.2674], ["Cl", "1a", 0.7145, 0.1234, 0.7833]], "relaxed_in": "r²SCAN+rVV10", "starting_structure": "a guess, made by putting other elements into another crystal's structure, with its cell estimated from like compounds, by learned potentials and a fit to DFT's volumes"}, "values": {"mean_charges_e": {"Se": 0.17, "At": 0.29, "Cl": -0.46}, "charges_of_unlike_sites_e": {"Se1": 0.38, "Se2": -0.04, "Cl1": -0.54, "Cl2": -0.37}, "mean_basin_volumes_Å3": {"Se": 28.1, "At": 46.4, "Cl": 32.0}}, "ground_state": {"method": "r²SCAN+rVV10", "program": "our DFT code", "energy_above_hull_meV_per_atom": 44, "magnetic_order": "none"}, "notes_on_the_results": {"notes": ["The basins leave out 8% of the cell, where the density is under 0.001 electrons per bohr³.", "The remaining notes are on the crystal's structure and ground state.", "At its size, the gap in r²SCAN+rVV10 is typically 20 to 40% too narrow, by our tests, and can be under half the real one."]}, "run_times": {"this_property": ["Our DFT code, r²SCAN+rVV10 single point with Bader charges (6 atoms, 180 k-points): 19 s on 16 vCPUs (Intel Xeon)."]}}